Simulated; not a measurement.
{"formula": "InSb4F13", "space_group": "I-4", "property": "infrared spectrum", "method": {"name": "r²SCAN, from the harmonic vibrations at Γ and the Born charges", "program": "dft", "known_error": "In our tests of r²SCAN on 200 measured infrared and Raman lines of 41 crystals, half of the frequencies were within 1.6% and nine in ten within 7%, soft ones worst, but no intensity was compared with a measurement."}, "notes": ["By symmetry, the optical modes are 12A, seen in Raman spectra alone; and 13B + 13E, seen in both Raman and infrared spectra.", "Only a few kinds of bond are examined in naming a mode's motion, so it may also stretch others.", "The lines are at their harmonic, transverse frequencies. Stability away from Γ wasn't calculated. Intensities are areas, averaged over directions and for a mole of the formula as it's written. A relative one has the largest as 100, and is null where symmetry forbids the line. Brackets give the direction of the field that is absorbed. Only the main shares of the kinetic energy are given.", "The values leave out spin–orbit coupling.", "The remaining notes are on the crystal's structure and ground state.", "The gap of a halide in r²SCAN is typically 25 to 35% too narrow, by our tests."], "caution": "Some of these results are doubtful; see the notes after them.", "values": {"infrared_active_lines": 26, "strongest_line_cm-1": 443, "its_intensity_km_per_mol": 1489, "total_intensity_km_per_mol": 5672, "highest_polar_longitudinal_frequency_cm-1": 582, "lines": [{"frequency_cm-1": 15, "symmetry": "B (∥ c)", "relative_intensity": 25, "raman_active": true, "kinetic_energy": "In 43%, F 37%, Sb 20%"}, {"frequency_cm-1": 38, "symmetry": "E (⊥ c)", "relative_intensity": 10, "raman_active": true, "kinetic_energy": "In 70%, Sb 18%"}, {"frequency_cm-1": 57, "symmetry": "E (⊥ c)", "relative_intensity": 3, "raman_active": true, "kinetic_energy": "Sb 63%, F 29%", "motion": "shifts SbF₃ groups"}, {"frequency_cm-1": 58, "symmetry": "A", "relative_intensity": null, "raman_active": true, "kinetic_energy": "Sb 71%, F 29%", "motion": "shifts SbF₃ groups"}, {"frequency_cm-1": 62, "symmetry": "B (∥ c)", "relative_intensity": 0, "raman_active": true, "kinetic_energy": "Sb 38%, In 36%, F 25%"}, {"frequency_cm-1": 77, "symmetry": "B (∥ c)", "relative_intensity": 0, "raman_active": true, "kinetic_energy": "F 88%", "motion": "turns SbF₃ groups"}, {"frequency_cm-1": 79, "symmetry": "E (⊥ c)", "relative_intensity": 4, "raman_active": true, "kinetic_energy": "F 54%, Sb 40%", "motion": "shifts SbF₃ groups"}, {"frequency_cm-1": 87, "symmetry": "A", "relative_intensity": null, "raman_active": true, "kinetic_energy": "Sb 53%, F 47%", "motion": "shifts SbF₃ groups"}, {"frequency_cm-1": 96, "symmetry": "B (∥ c)", "relative_intensity": 0, "raman_active": true, "kinetic_energy": "Sb 65%, F 34%", "motion": "shifts SbF₃ groups"}, {"frequency_cm-1": 109, "symmetry": "B (∥ c)", "relative_intensity": 1, "raman_active": true, "kinetic_energy": "F 74%, Sb 23%", "motion": "turns SbF₃ groups"}, {"frequency_cm-1": 110, "symmetry": "A", "relative_intensity": null, "raman_active": true, "kinetic_energy": "F 59%, Sb 41%", "motion": "shifts SbF₃ groups"}, {"frequency_cm-1": 112, "symmetry": "E (⊥ c)", "relative_intensity": 9, "raman_active": true, "kinetic_energy": "F 74%, Sb 25%", "motion": "turns SbF₃ groups"}, {"frequency_cm-1": 121, "symmetry": "E (⊥ c)", "relative_intensity": 2, "raman_active": true, "kinetic_energy": "F 90%", "motion": "turns SbF₃ groups"}, {"frequency_cm-1": 129, "symmetry": "B (∥ c)", "relative_intensity": 4, "raman_active": true, "kinetic_energy": "F 90%", "motion": "turns SbF₃ groups"}, {"frequency_cm-1": 131, "symmetry": "A", "relative_intensity": null, "raman_active": true, "kinetic_energy": "F 63%, Sb 37%", "motion": "turns SbF₃ groups"}, {"frequency_cm-1": 141, "symmetry": "E (⊥ c)", "relative_intensity": 14, "raman_active": true, "kinetic_energy": "F 80%, Sb 19%", "motion": "turns SbF₃ groups"}, {"frequency_cm-1": 147, "symmetry": "A", "relative_intensity": null, "raman_active": true, "kinetic_energy": "F 88%", "motion": "turns SbF₃ groups"}, {"frequency_cm-1": 174, "symmetry": "B (∥ c)", "relative_intensity": 27, "raman_active": true, "kinetic_energy": "F 82%, Sb 18%"}, {"frequency_cm-1": 177, "symmetry": "E (⊥ c)", "relative_intensity": 21, "raman_active": true, "kinetic_energy": "F 92%"}, {"frequency_cm-1": 188, "symmetry": "A", "relative_intensity": null, "raman_active": true, "kinetic_energy": "F 80%, Sb 20%", "motion": "turns SbF₃ groups"}, {"frequency_cm-1": 230, "symmetry": "B (∥ c)", "relative_intensity": 0, "raman_active": true, "kinetic_energy": "F 96%", "motion": "bends SbF₃ groups"}, {"frequency_cm-1": 233, "symmetry": "E (⊥ c)", "relative_intensity": 8, "raman_active": true, "kinetic_energy": "F 95%", "motion": "bends SbF₃ groups"}, {"frequency_cm-1": 240, "symmetry": "A", "relative_intensity": null, "raman_active": true, "kinetic_energy": "F 94%", "motion": "bends SbF₃ groups"}, {"frequency_cm-1": 245, "symmetry": "E (⊥ c)", "relative_intensity": 30, "raman_active": true, "kinetic_energy": "F 84%, Sb 16%", "motion": "bends SbF₃ groups"}, {"frequency_cm-1": 251, "symmetry": "B (∥ c)", "relative_intensity": 0, "raman_active": true, "kinetic_energy": "F 87%", "motion": "bends SbF₃ groups"}, {"frequency_cm-1": 256, "symmetry": "A", "relative_intensity": null, "raman_active": true, "kinetic_energy": "F 94%", "motion": "bends SbF₃ groups"}, {"frequency_cm-1": 262, "symmetry": "A", "relative_intensity": null, "raman_active": true, "kinetic_energy": "F 88%", "motion": "bends SbF₃ groups"}, {"frequency_cm-1": 285, "symmetry": "E (⊥ c)", "relative_intensity": 2, "raman_active": true, "kinetic_energy": "F 96%", "motion": "bends SbF₃ groups"}, {"frequency_cm-1": 298, "symmetry": "B (∥ c)", "relative_intensity": 0, "raman_active": true, "kinetic_energy": "F 96%", "motion": "bends SbF₃ groups"}, {"frequency_cm-1": 443, "symmetry": "E (⊥ c)", "relative_intensity": 100, "raman_active": true, "kinetic_energy": "F 91%", "motion": "stretches Sb–F antisymmetrically"}, {"frequency_cm-1": 447, "symmetry": "B (∥ c)", "relative_intensity": 10, "raman_active": true, "kinetic_energy": "F 90%", "motion": "stretches Sb–F antisymmetrically"}, {"frequency_cm-1": 470, "symmetry": "A", "relative_intensity": null, "raman_active": true, "kinetic_energy": "F 87%", "motion": "stretches Sb–F antisymmetrically"}, {"frequency_cm-1": 480, "symmetry": "B (∥ c)", "relative_intensity": 61, "raman_active": true, "kinetic_energy": "F 88%", "motion": "stretches Sb–F antisymmetrically"}, {"frequency_cm-1": 489, "symmetry": "A", "relative_intensity": null, "raman_active": true, "kinetic_energy": "F 87%", "motion": "stretches Sb–F"}, {"frequency_cm-1": 493, "symmetry": "E (⊥ c)", "relative_intensity": 17, "raman_active": true, "kinetic_energy": "F 88%", "motion": "stretches Sb–F antisymmetrically"}, {"frequency_cm-1": 532, "symmetry": "A", "relative_intensity": null, "raman_active": true, "kinetic_energy": "F 86%", "motion": "stretches Sb–F"}, {"frequency_cm-1": 551, "symmetry": "E (⊥ c)", "relative_intensity": 28, "raman_active": true, "kinetic_energy": "F 86%", "motion": "stretches Sb–F"}, {"frequency_cm-1": 575, "symmetry": "B (∥ c)", "relative_intensity": 3, "raman_active": true, "kinetic_energy": "F 85%", "motion": "stretches Sb–F symmetrically"}]}, "structure": {"cell": {"a": 9.563, "c": 6.526}, "sites": [["In", "2a", 0, 0, 0], ["Sb", "8g", 0.0228, 0.2999, 0.4968], ["F", "2c", 0, 0.5, 0.25], ["F", "8g", 0.0715, 0.8494, 0.6578], ["F", "8g", 0.082, 0.3686, 0.9022], ["F", "8g", 0.0996, 0.7658, 0.2787]], "relaxed_in": "r²SCAN", "starting_structure": "a guess, made by putting other elements into another crystal's structure, and relaxing or resizing it with learned potentials"}, "ground_state": {"method": "r²SCAN", "program": "dft", "energy_above_hull_meV_per_atom": 44, "magnetic_order": "none"}, "notes_on_the_results": {"notes": ["The Born charges, as means over directions and each element's atoms, are 1.90 for In, 3.72 for Sb and −1.29 for F. A line's dipole needn't follow from the mean Born charges, since their principal values run from 1.47 to 2.76 for In, from 3.08 to 4.40 for Sb and from −2.40 to −0.48 for F.", "The polar mode at 15 cm⁻¹ is so soft that a small error in the forces would move it far.", "The lowest vibration at Γ, at 15 cm⁻¹, is too near zero to tell whether the crystal would distort.", "The stiffness against its softest strain is too small, or too uncertain, to tell whether the structure is mechanically stable."]}, "run_times": {"this_property": ["r²SCAN DFPT Γ-point phonons, permittivity and Born charges with their ground state (18 atoms, 32 k-points, further k-points of its own for the field's response): 24 s on 16 vCPUs (AMD EPYC)."]}}